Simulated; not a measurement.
{"property": "nucleation of a metal on a surface: a small cluster, flat against heaped", "metal": "Re", "atoms": 3, "substrate": "bare monoclinic HfO₂(-111)", "series": ["Re clusters on bare monoclinic HfO₂(-111), by the number of atoms", "Clusters of 3 atoms on bare monoclinic HfO₂(-111), by the metal", "Clusters of 3 Re atoms, by the substrate"], "slab": "The slab was cut from the bulk crystal, with 3 trilayers, of which the lowest is held. Its back is bare and relaxed. Its cell has 108 atoms.", "method": "Plane-wave PAW DFT, with a dipole correction, a 2×2 k-mesh and 0.03 eV of Gaussian smearing, from which the energies are extrapolated to none. r²SCAN+rVV10 (cutoff 570 eV) chose the structures. PBEsol (510 eV) and rev-vdW-DF2 (510 eV) relaxed those again wherever they give a value, with no wider search. All are on r²SCAN+rVV10's lattice. In the DFT code each final energy had a search for lower electronic states with collinear spins, which doesn't try every magnetic order. There is no spin–orbit, zero-point or thermal term, and no vibrations were calculated. The free atom is in each method's lowest state, which needn't be the real atom's.", "search": "The learned potentials PET-MAD-S v1.6.0 and PET-OMat-S v1.0.0 (with D3) and a third one relaxed 370 random, grown and altered starts, and any that split or came within 4.3 Å of its periodic image was dropped. r²SCAN+rVV10 at 450 eV on a 1×1 k-mesh shifted off Γ began to relax 20 of their low structures, and went on with 3, of which 3 had the full settings. A potential also chose some of the relaxations' steps, but every structure here ends on DFT's own forces (at most 0.06 eV/Å, or 0.08 in the other relaxed methods).", "definitions": "A cluster is heaped if an atom sits on top of others, or stands over 1.2 Å above one and clearly further from the slab, so an upright one counts. Any other is called flat, and can be tilted, puckered or even three-dimensional. Either may be a saddle. One under which a bond of the slab has parted counts apart, as reacted. Reactions, alloying and defects weren't searched for. But for their difference, the energies are of the lower of flat and heaped, and a positive binding is a gain.", "known_errors": "This method missed our own marks against measurements. In r²SCAN+rVV10, dimers' binding on metals had a median error of 47% (0.09 eV; always guessing the measured median gives 34%), too strong in 6 of 14, with the right sign in 10 of 11 changes over 0.1 eV. Lone atoms' binding, nearly all on metals, had a median error of 26% (0.53 eV; always guessing the measured median gives 15%), too strong in 21 of 26, with the right sign in 48 of 62 changes over 0.1 eV. Whether the flat cluster of six is the lower gave the observed wetting in 50 of 59 pairs, and wrongly said 'wets' in 9 and 'does not wet' in 0, while guessing that metals alone are wetted gets 50. No nitride, silica or passivated face was among these. A search of twice the effort from another seed, on 25 random pairs of this sort, ended over 0.1 eV lower for 8 of 129 structures and as much higher for 1 (by at most 1.2 eV, or 11% of that one's binding against free atoms). It found 6 forms that the first hadn't, and missed 3. With a denser mesh (and a metal one layer thicker) or a wider sheet, the binding per atom of 12 clusters of four against free atoms moved by at most 0.09 eV (2%). Heaped less flat moved by at most 0.11 eV (10% of its mean size), but for one case whose new search missed the lowest heap, by 2.0 eV.", "doubts": ["Some of these results are doubtful; see the notes after them."], "note": "Its flat form's atoms differ in height by 0.8 Å, so that form isn't a level layer.", "energies_eV": {"heaped less flat, for the whole cluster (positive if flat is lower)": {"r²SCAN+rVV10": 0.21, "PBEsol": 0.28, "rev-vdW-DF2": 0.26}, "binding per atom, against lone adatoms": {"r²SCAN+rVV10": 2.32, "PBEsol": 2.4, "rev-vdW-DF2": 2.41}, "binding of the last atom, against a lone adatom": {"r²SCAN+rVV10": 3.8, "PBEsol": 4.02, "rev-vdW-DF2": 4.01}, "energy per atom over the bulk metal": {"r²SCAN+rVV10": 3.58, "PBEsol": 3.67, "rev-vdW-DF2": 3.48}, "binding per atom, against free atoms": {"r²SCAN+rVV10": 4.38, "PBEsol": 5.12, "rev-vdW-DF2": 4.6}}, "agreement_on_the_sign": {"heaped less flat, for the whole cluster (positive if flat is lower)": "all 3 methods agree", "binding per atom, against lone adatoms": "all 3 methods agree"}, "reacted_over_the_lowest_intact_in_r²SCAN+rVV10_eV": -0.29, "structures_in_r²SCAN+rVV10": {"surface_cell_ang": [[11.87, 0.0], [-4.94, 11.03]], "flat": {"shape": "planar", "raised_atoms": 0, "distances_between_neighbours_ang": [2.22, 2.29, 2.91], "each_atom's_nearest_in_the_slab_ang": ["Hf 2.86, O 3.26", "O 2.05", "O 2.00, O 2.01"], "heights_over_the_clean_slab's_highest_atom_but_H_ang": [1.52, 0.86, 0.69], "largest_move_of_a_slab_atom_but_H_ang": 0.79, "bader_charge_e": 0.38, "atoms'_Hirshfeld_moments_muB": [-0.2, 0.9, 0.1], "moment_of_the_cell_muB": 1.0, "highest_filled_and_lowest_empty_level_on_the_mesh_from_the_vacuum_eV": [-4.27, -3.1], "binding_within_the_cluster_lifted_off_and_frozen_eV": 6.49, "binding_of_that_frozen_cluster_to_the_slab_eV": 6.66, "distance_to_its_periodic_image_ang": 9.4, "atoms_from_its_middle_ang": ["Re -0.51 0.90 0.49", "Re -1.01 -1.16 -0.16", "Re 1.52 0.26 -0.33"], "nearest_slab_atoms_ang": ["O 1.06 0.21 -2.28", "O 3.26 1.10 -0.91", "O -2.59 -2.22 -0.94", "Hf 1.82 2.28 -2.06", "Hf -1.17 0.62 -2.28", "Hf 1.28 -1.90 -2.12", "O 0.05 -3.49 -1.44", "O -0.77 -1.43 -3.01", "O 3.36 -1.28 -2.17", "O -3.18 0.08 -2.21", "Hf -1.69 -3.33 -2.58"]}, "heaped": {"shape": "planar", "raised_atoms": 1, "distances_between_neighbours_ang": [2.27, 2.27, 2.72], "each_atom's_nearest_in_the_slab_ang": ["O 2.12, O 2.15", "O 2.11, O 2.21", "Hf 3.57"], "heights_over_the_clean_slab's_highest_atom_but_H_ang": [0.76, 0.62, 2.18], "largest_move_of_a_slab_atom_but_H_ang": 0.46, "bader_charge_e": 0.39, "atoms'_Hirshfeld_moments_muB": [1.2, 0.8, -1.1], "moment_of_the_cell_muB": 1.0, "highest_filled_and_lowest_empty_level_on_the_mesh_from_the_vacuum_eV": [-4.11, -3.23], "binding_within_the_cluster_lifted_off_and_frozen_eV": 6.43, "binding_of_that_frozen_cluster_to_the_slab_eV": 6.51, "distance_to_its_periodic_image_ang": 9.9, "atoms_from_its_middle_ang": ["Re -0.51 -1.33 -0.43", "Re -0.19 1.36 -0.57", "Re 0.69 -0.03 0.99"], "nearest_slab_atoms_ang": ["O -0.27 3.39 -1.12", "O -0.82 -3.32 -1.10", "O -1.22 -1.18 -2.45", "O -0.46 1.30 -2.76", "Hf 0.86 -0.49 -2.54", "Hf 0.99 2.85 -2.72", "Hf -2.40 0.62 -2.34", "Hf -2.55 -2.81 -2.17", "O -2.95 2.76 -1.73", "O -3.59 -0.97 -1.67"]}, "reacted": {"shape": "planar", "distances_between_neighbours_ang": [2.22, 2.39, 2.53], "each_atom's_nearest_in_the_slab_ang": ["O 2.00, O 2.28", "O 2.02", "O 1.85"], "heights_over_the_clean_slab's_highest_atom_but_H_ang": [0.82, 1.26, 0.85], "slab_bonds_parted": {"Hf–O": 2}, "largest_move_of_a_slab_atom_but_H_ang": 1.93, "bader_charge_e": 0.42, "atoms'_Hirshfeld_moments_muB": [0.0, 1.0, 0.0], "moment_of_the_cell_muB": 1.0, "highest_filled_and_lowest_empty_level_on_the_mesh_from_the_vacuum_eV": [-4.86, -3.97], "distance_to_its_periodic_image_ang": 9.8, "atoms_from_its_middle_ang": ["Re -1.30 0.41 -0.16", "Re 0.81 0.96 0.28", "Re 0.49 -1.37 -0.12"], "nearest_slab_atoms_ang": ["O 1.00 -3.15 -0.01", "O -2.56 -1.00 -0.82", "O 1.46 1.81 -1.43", "O -2.52 1.51 -1.75", "Hf 1.98 -0.31 -2.16", "Hf -0.56 2.08 -2.28", "Hf -1.18 -1.70 -2.40", "O -0.02 0.18 -2.99", "Hf -3.96 -0.08 -1.95", "O 3.01 -2.14 -2.06", "Hf 1.93 -3.93 -1.65"]}}, "lone_adatom": {"binding_against_the_free_atom_eV": {"r²SCAN+rVV10": 2.06, "PBEsol": 2.72, "rev-vdW-DF2": 2.19}, "in_r²SCAN+rVV10": {"each_atom's_nearest_in_the_slab_ang": ["O 1.99, O 2.02"], "heights_over_the_clean_slab's_highest_atom_but_H_ang": [0.3], "largest_move_of_a_slab_atom_but_H_ang": 0.59, "bader_charge_e": 0.28, "atoms'_Hirshfeld_moments_muB": [0.9], "moment_of_the_cell_muB": 1.0, "highest_filled_and_lowest_empty_level_on_the_mesh_from_the_vacuum_eV": [-4.58, -2.89]}}, "free_atom's_unpaired_electrons": {"r²SCAN+rVV10": 5.0, "PBEsol": 5.0, "rev-vdW-DF2": 5.0, "HSE06+D3(BJ)": 5.0}, "bulk_metal_cohesive_energy_eV": {"r²SCAN+rVV10": 7.96, "PBEsol": 8.79, "rev-vdW-DF2": 8.08}, "clean_slab_in_r²SCAN+rVV10": {"band_edges_from_the_vacuum_on_a_2x2_mesh_through_Gamma_eV": [-6.84, -2.35]}, "other_runs": "Those of the lone adatom, the clean slab and the other references are in this pair's record of two atoms, and each smaller cluster's in its own.", "notes_on_the_results": {"doubts": ["With 1, 2 and 3 Re a reacted structure lies lower in r²SCAN+rVV10, so the intact ones that the energies use are only metastable.", "The program questioned the state or energy of the flat cluster of 2 in HSE06+D3(BJ) (dispersion_reference_change)."]}, "run_times": ["relaxations with a learned potential, and not DFT, 4 runs (111 atoms): 1 to 21 s each on one shared H100.", "search for a cluster's structures on the learned potential PET-MAD-S v1.6.0 (111 atoms): 1,002 s on 8 vCPUs (AMD EPYC).", "search for a cluster's structures on the learned potential PET-OMat-S v1.0.0 (111 atoms): 505 s on 8 vCPUs (Intel Xeon).", "r²SCAN+rVV10 points of a first look at a cluster, in the DFT code, 13 runs (111 atoms): 573 to 2,346 s each on 8 vCPUs (AMD EPYC, AMD EPYC 9755, Intel Xeon).", "r²SCAN+rVV10 points of a first look at a cluster (first steps chosen on PET-MAD-S v1.6.0, corrected to them), in the DFT code, 5 runs (111 atoms): 860 to 1,287 s each on 8 vCPUs (AMD EPYC, AMD EPYC 9755, Intel Xeon).", "r²SCAN+rVV10 points of a first look at a cluster (first steps chosen on PET-OMat-S v1.0.0, corrected to them), in the DFT code, 2 runs (111 atoms): 810 to 932 s each on 8 vCPUs (AMD EPYC 9755, Intel Xeon).", "r²SCAN+rVV10 points that relax a cluster (first steps chosen on PET-OMat-S v1.0.0, corrected to them), in the DFT code, 2 runs (111 atoms): 321 to 657 s each on 8 vCPUs (AMD EPYC, AMD EPYC 9755).", "r²SCAN+rVV10 points that relax a cluster (first steps chosen on PET-MAD-S v1.6.0, corrected to them), in the DFT code (111 atoms): 650 s on 8 vCPUs (AMD EPYC 9755).", "r²SCAN+rVV10 points that relax a cluster, with the search for lower states (first steps chosen on PET-OMat-S v1.0.0, corrected to them), in the DFT code, 2 runs (111 atoms): 1,098 to 2,819 s each on 16 vCPUs (AMD EPYC 9755, Intel Xeon).", "r²SCAN+rVV10 points that relax a cluster, with the search for lower states (first steps chosen on PET-MAD-S v1.6.0, corrected to them), in the DFT code (111 atoms): 1,906 s on 16 vCPUs (AMD EPYC).", "PBEsol points that relax a cluster, with the search for lower states (first steps chosen on PET-OMat-S v1.0.0, corrected to them), in the DFT code (111 atoms): 439 s on 16 vCPUs (AMD EPYC).", "rev-vdW-DF2 points that relax a cluster, with the search for lower states (first steps chosen on PET-OMat-S v1.0.0, corrected to them), in the DFT code (111 atoms): 593 s on 16 vCPUs (Intel Xeon).", "r²SCAN+rVV10 single points of a cluster lifted off its slab, with the search for lower states, in the DFT code, 2 runs (3 atoms): 319 to 517 s each on 8 vCPUs (AMD EPYC 9755).", "PBEsol points that relax a cluster, with the search for lower states (first steps chosen on PET-MAD-S v1.6.0, corrected to them), in the DFT code (111 atoms): 1,061 s on 16 vCPUs (AMD EPYC).", "rev-vdW-DF2 points that relax a cluster, with the search for lower states (first steps chosen on PET-MAD-S v1.6.0, corrected to them), in the DFT code (111 atoms): 876 s on 16 vCPUs (AMD EPYC)."]}